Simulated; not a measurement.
{"material": "amorphous As₄₉Ga₉Se₃₁.₉Te₁₀.₁", "family": "chalcogenide glasses", "design": {"Ge": 0, "As": 49, "Sb": 0, "Si": 0, "Ga": 9, "chalcogens": {"Se": 76, "Te": 24}}, "nominal_atomic_percent": {"As": 49, "Ga": 9, "Se": 31.92, "Te": 10.08}, "method": "One small cell of this glass, which a learned potential quenched from the melt. r²SCAN-D3 in the DFT code relaxed the atoms without spin, in a cell whose volume the potential had set, and HSE06 was run on the result. A gap lies between a cell's highest filled and lowest empty levels at Γ. The gap without tail states leaves about four orbitals per hundred atoms out of each band. The formation energy is from the elements' crystals, with no correction. The quench is many orders of magnitude faster than any real melt's, and the glass has no hydrogen or pores, so a deposited film may be denser or lighter. This composition may crystallise or unmix when it is really melted. In tests r²SCAN-D3 lowered the potential's resting cells by 20 to 75 meV/atom, so the potential's structures are approximate.", "check_against_measurements": "None of these values has been checked against measurements.", "atoms_in_the_cell": {"As": 39, "Ga": 7, "Se": 25, "Te": 8}, "shows_crystalline_order": false, "formation_energy_ev_per_atom": -0.065, "r2scan_gap_ev": 0.474, "r2scan_gap_without_tail_states_ev": 1.211, "hse06_gap_ev": 0.779, "hse06_gap_without_tail_states_ev": 1.61, "relaxation": {"converged": true, "steps": 16, "energy_change_ev": -1.692, "largest_force_left_ev_per_angstrom": 0.031}, "structure_from_the_learned_potential": {"cubic_cell_side_angstrom": 13.169, "positions_angstrom": {"As": [[0.197, 3.17, 3.398], [1.008, 8.813, 3.386], [3.79, 2.965, 5.202], [9.081, 2.318, 6.721], [2.992, 9.825, 4.455], [3.833, 11.423, 9.889], [0.864, 11.585, 1.914], [10.004, 1.962, 3.513], [1.107, 6.633, 12.386], [4.498, 8.359, 3.069], [1.283, 6.548, 4.34], [7.191, 7.475, 1.5], [2.854, 5.15, 8.177], [0.531, 1.96, 6.94], [4.856, 5.207, 4.705], [9.945, 7.075, 6.589], [3.892, 0.739, 12.684], [0.83, 7.679, 10.145], [7.603, 2.962, 0.291], [7.855, 7.919, 5.431], [8.486, 5.145, 3.825], [9.87, 0.137, 1.802], [3.381, 6.106, 2.921], [11.672, 6.786, 10.074], [10.882, 8.873, 11.161], [8.953, 7.481, 3.22], [0.293, 8.739, 0.211], [7.723, 1.57, 8.709], [0.081, 9.82, 11.173], [1.499, 3.709, 5.472], [4.263, 3.174, 7.648], [4.888, 5.154, 0.664], [2.929, 12.01, 3.182], [0.448, 9.846, 6.991], [4.427, 11.551, 1.24], [12.34, 9.586, 4.825], [8.9, 5.691, 8.432], [12.06, 5.497, 12.188], [11.055, 8.113, 0.362]], "Ga": [[8.32, 8.27, 11.184], [6.792, 11.47, 7.478], [7.834, 9.849, 1.008], [11.399, 2.411, 9.926], [0.577, 0.651, 0.822], [10.795, 12.423, 8.328], [3.4, 12.688, 7.791]], "Se": [[10.664, 0.401, 6.256], [12.992, 3.414, 11.507], [5.335, 9.958, 8.699], [9.048, 2.705, 10.382], [7.828, 0.581, 0.514], [7.875, 1.757, 4.666], [5.799, 3.336, 1.891], [13.108, 5.476, 2.633], [7.299, 4.435, 7.213], [1.875, 2.397, 1.9], [7.531, 7.578, 9.021], [10.238, 10.129, 1.36], [11.425, 1.149, 0.309], [1.41, 12.005, 6.549], [10.457, 5.179, 5.196], [5.266, 13.149, 10.822], [2.431, 1.792, 8.59], [1.754, 0.152, 11.901], [8.325, 6.441, 12.818], [8.434, 12.405, 9.22], [11.464, 10.096, 8.099], [4.13, 5.71, 10.166], [12.244, 0.198, 9.907], [5.401, 0.038, 6.578], [7.301, 10.299, 11.924]], "Te": [[6.554, 11.283, 2.804], [12.168, 3.874, 7.877], [3.639, 3.849, 11.9], [9.72, 3.969, 1.775], [3.795, 9.058, 0.637], [12.366, 12.053, 3.858], [3.938, 6.879, 6.514], [8.412, 10.472, 5.61]]}}, "structure_relaxed_by_dft": {"cubic_cell_side_angstrom": 13.169, "positions_angstrom": {"As": [[0.358, 3.131, 3.426], [0.756, 8.842, 3.086], [3.954, 3.23, 5.275], [9.365, 2.146, 6.688], [2.814, 9.785, 4.098], [3.765, 11.423, 9.799], [0.784, 11.67, 1.82], [9.982, 1.805, 3.49], [0.963, 6.631, 12.517], [4.451, 8.436, 2.811], [1.122, 6.611, 4.127], [7.065, 7.484, 1.526], [3.004, 5.258, 8.515], [0.627, 2.082, 6.847], [4.922, 5.5, 4.927], [9.831, 7.055, 6.558], [3.953, 0.41, 12.826], [0.696, 7.621, 10.177], [7.583, 3.185, 0.363], [7.751, 7.853, 5.353], [8.325, 4.934, 4.008], [9.809, 0.123, 1.712], [3.373, 6.206, 3.046], [11.649, 6.493, 10.096], [10.705, 8.406, 11.366], [8.859, 7.214, 3.213], [0.153, 8.686, 0.426], [7.921, 1.547, 8.659], [12.675, 9.808, 10.604], [1.608, 3.931, 5.483], [4.398, 3.3, 7.721], [4.79, 5.369, 0.69], [2.909, 12.011, 3.038], [0.673, 9.874, 6.793], [4.485, 11.525, 1.182], [12.22, 9.759, 4.708], [8.71, 5.809, 8.395], [12.051, 5.247, 12.245], [10.996, 7.95, 0.653]], "Ga": [[8.06, 8.397, 11.215], [6.714, 11.416, 7.385], [7.856, 9.798, 1.136], [11.598, 2.34, 9.969], [0.575, 0.735, 0.819], [10.786, 12.323, 8.453], [3.413, 12.68, 7.756]], "Se": [[10.799, 0.216, 6.355], [0.025, 3.286, 11.602], [5.365, 9.989, 8.795], [9.23, 2.671, 10.318], [7.75, 0.821, 0.607], [7.943, 1.633, 4.717], [5.771, 3.58, 1.938], [13.072, 5.362, 2.484], [7.174, 4.507, 7.152], [2.013, 2.362, 1.926], [7.605, 7.907, 8.917], [10.271, 10.085, 1.407], [11.428, 1.366, 0.377], [1.32, 12.095, 6.581], [10.402, 5.12, 5.236], [5.171, 13.109, 10.846], [2.536, 1.797, 8.424], [1.792, 0.111, 11.957], [8.019, 6.466, 12.689], [8.403, 12.3, 9.106], [11.721, 9.908, 8.291], [4.661, 5.837, 10.219], [12.343, 0.085, 9.929], [5.334, 13.087, 6.395], [7.311, 10.437, 12.08]], "Te": [[6.583, 11.182, 3.041], [12.412, 3.924, 8.003], [4.205, 3.902, 11.831], [9.689, 3.934, 1.916], [3.768, 9.125, 0.367], [12.4, 12.208, 3.791], [3.786, 7.01, 6.759], [8.35, 10.444, 5.408]]}}, "run_times": ["a learned potential's quench at 0.5 K/ps in LAMMPS, 4 melts to a run, 4 runs (400 atoms): 6,411 to 8,800 s each on 4 vCPUs (AMD EPYC).", "a learned potential's quench of 6 small cells in LAMMPS (79 atoms): 383 s on 4 vCPUs (AMD EPYC).", "r²SCAN-D3 relaxation, 6 runs (79 to 82 atoms): 148 to 350 s each on 16 vCPUs (AMD EPYC, Intel Xeon).", "r²SCAN-D3 single point, 6 runs (79 to 82 atoms): 12 to 20 s each on 16 vCPUs (AMD EPYC, Intel Xeon).", "HSE06 single point, 6 runs (79 to 82 atoms): 52 to 94 s each on 16 vCPUs (AMD EPYC, Intel Xeon)."]}